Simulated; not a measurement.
{"series": "Wet etching by H₂O₂ with NH₃, as an oxidant, with 3 further water molecules: Si–H on cages cut from silicon", "what_changes": "the site", "about": "These values are gathered from the members' own records, and the series may have further members that aren't given here. A pair of members is compared in the methods that have both. The methods disagree on it if two put it in opposite orders, each by more than any stated margin, and it's otherwise too close to tell if one is within that margin. Signs are counted likewise. A percentage is null where the mean size is within the margin. Agreement between methods doesn't show that they're right.", "quantities": [{"quantity": "the free-energy barrier at 25 °C, in kJ/mol, as the largest rise from the separate reactants, their complex or an intermediate", "methods_and_checks": ["Each cluster is a free molecule, whose name gives the bond that breaks after a dash, or as atoms 1 and 2 of its SMILES, and one step's rate isn't a film's etch rate. The functionals' values are def2-TZVPD single points by PySCF 2.15.1, in SMD water unless another continuum is named, on B3LYP-D4's structures, which a learned potential proposed, and with B3LYP-D4's vibrations. Any CCSD(T) is Psi4 1.11's DLPNO, with MP2's correction to the basis limit and ωB97M-V's solvation. The separate reactants are the cluster alone, and the etchant with its waters, each at 1 mol/L but for water, which is pure. Every method's barrier is along the path whose top is the lowest found by ωB97M-V, though it may start from a minimum beside that path, and every method's highest free energy is on that same path, which needn't be the lowest by the other methods. These calculations missed their check against measurements. ωB97M-V's barriers are 13 kJ/mol (17%) off on average for molecules in water, and order 49 of 53 clearly different pairs rightly, but its differences are about as far off as the measured ones are large. Against films' etch rates it's 27 kJ/mol (30%) off for Si, Ge and their compounds, and 44 (54%) too low for metals' oxides. It orders only 24 of 35 clear pairs of films rightly, and wrongly makes nitride faster than silica in dilute HF, and Ge slower than Si in H₂O₂.", "In our oxidations by peroxides, ωB97M-V is on average 14 kJ/mol (about 12% of the barrier) above CCSD(T) at 100 highest saddles whose O–O is over 1.7 Å, by up to 49, but on average level with it at 292 shorter ones. So a barrier with a long O–O is probably too high, and its choice between two mechanisms with unlike O–O lengths is unreliable.", "The products' complex is the lowest oxidised form that was found, which may lie further steps beyond the last saddle.", "The etchant's parts start together, and the cost of bringing them together from a dilute bath is left out."], "members": [{"member": "Si–H at a corner of a ten-atom cage cut from silicon and capped with H, as on a (111) face", "note": "Oxidation in several steps. Its zero leaves out the coming together of NH₃ and H₂O₂ from a dilute bath, whose free energy is +3 kJ/mol by ωB97M-V at 1 mol/L, from three waters round each.", "ωB97M-V": 117.9, "PBE0-D3(BJ)": 100.1, "r²SCAN-D4": 66.7, "LC-ωPBE-D3(BJ)": 142.9, "ωB97M-V in C-PCM": 124.6}, {"member": "SiH–H on an edge of a ten-atom cage cut from silicon and capped with H, as on a (100) face", "note": "Oxidation in several steps. Its zero leaves out the coming together of NH₃ and H₂O₂ from a dilute bath, whose free energy is +3 kJ/mol by ωB97M-V at 1 mol/L, from three waters round each.", "ωB97M-V": 108.8, "PBE0-D3(BJ)": 91.9, "r²SCAN-D4": 60.5, "LC-ωPBE-D3(BJ)": 131.4, "ωB97M-V in C-PCM": 115.6}, {"member": "Si(OH)–H on an edge of a ten-atom cage cut from silicon and capped with H, as on a (100) face", "note": "Oxidation in several steps. Its zero leaves out the coming together of NH₃ and H₂O₂ from a dilute bath, whose free energy is +3 kJ/mol by ωB97M-V at 1 mol/L, from three waters round each.", "ωB97M-V": 82.2, "PBE0-D3(BJ)": 66.1, "r²SCAN-D4": 39.0, "LC-ωPBE-D3(BJ)": 106.0, "ωB97M-V in C-PCM": 83.1}, {"member": "Si–H on the dimer of a nine-atom cage cut from Si(100) and capped with H", "note": "Oxidation in several steps. Its zero leaves out the coming together of NH₃ and H₂O₂ from a dilute bath, whose free energy is +3 kJ/mol by ωB97M-V at 1 mol/L, from three waters round each.", "ωB97M-V": 117.3, "PBE0-D3(BJ)": 97.5, "r²SCAN-D4": 64.5, "LC-ωPBE-D3(BJ)": 141.2, "ωB97M-V in C-PCM": 122.8}], "agreement": {"margin": 4.0, "all methods": {"on_each_member's_sign": {"agree": 4, "disagree": 0}, "on_each_pair's_order": {"agree": 4, "disagree": 0, "too_close_to_tell": 2}}, "PBE0-D3(BJ) against ωB97M-V": {"on_each_member's_sign": {"agree": 4, "disagree": 0}, "on_each_pair's_order": {"agree": 5, "disagree": 0, "too_close_to_tell": 1}, "mean_difference": -17.7, "mean_absolute_difference_as_percent_of_the_mean_size": 16.6, "mean_absolute_difference_in_changes_between_members_as_percent_of_their_mean_size": 10.4}, "r²SCAN-D4 against ωB97M-V": {"on_each_member's_sign": {"agree": 4, "disagree": 0}, "on_each_pair's_order": {"agree": 4, "disagree": 0, "too_close_to_tell": 2}, "mean_difference": -48.9, "mean_absolute_difference_as_percent_of_the_mean_size": 45.9, "mean_absolute_difference_in_changes_between_members_as_percent_of_their_mean_size": 27.4}, "LC-ωPBE-D3(BJ) against ωB97M-V": {"on_each_member's_sign": {"agree": 4, "disagree": 0}, "on_each_pair's_order": {"agree": 5, "disagree": 0, "too_close_to_tell": 1}, "mean_difference": 23.8, "mean_absolute_difference_as_percent_of_the_mean_size": 22.4, "mean_absolute_difference_in_changes_between_members_as_percent_of_their_mean_size": 6.3}, "ωB97M-V in C-PCM against ωB97M-V": {"on_each_member's_sign": {"agree": 4, "disagree": 0}, "on_each_pair's_order": {"agree": 5, "disagree": 0, "too_close_to_tell": 1}, "mean_difference": 4.97, "mean_absolute_difference_as_percent_of_the_mean_size": 4.7, "mean_absolute_difference_in_changes_between_members_as_percent_of_their_mean_size": 16.3}}}, {"quantity": "the path's highest free energy above the separate reactants at 25 °C, in kJ/mol", "methods_and_checks": ["Each cluster is a free molecule, whose name gives the bond that breaks after a dash, or as atoms 1 and 2 of its SMILES, and one step's rate isn't a film's etch rate. The functionals' values are def2-TZVPD single points by PySCF 2.15.1, in SMD water unless another continuum is named, on B3LYP-D4's structures, which a learned potential proposed, and with B3LYP-D4's vibrations. Any CCSD(T) is Psi4 1.11's DLPNO, with MP2's correction to the basis limit and ωB97M-V's solvation. The separate reactants are the cluster alone, and the etchant with its waters, each at 1 mol/L but for water, which is pure. Every method's barrier is along the path whose top is the lowest found by ωB97M-V, though it may start from a minimum beside that path, and every method's highest free energy is on that same path, which needn't be the lowest by the other methods. These calculations missed their check against measurements. ωB97M-V's barriers are 13 kJ/mol (17%) off on average for molecules in water, and order 49 of 53 clearly different pairs rightly, but its differences are about as far off as the measured ones are large. Against films' etch rates it's 27 kJ/mol (30%) off for Si, Ge and their compounds, and 44 (54%) too low for metals' oxides. It orders only 24 of 35 clear pairs of films rightly, and wrongly makes nitride faster than silica in dilute HF, and Ge slower than Si in H₂O₂.", "In our oxidations by peroxides, ωB97M-V is on average 14 kJ/mol (about 12% of the barrier) above CCSD(T) at 100 highest saddles whose O–O is over 1.7 Å, by up to 49, but on average level with it at 292 shorter ones. So a barrier with a long O–O is probably too high, and its choice between two mechanisms with unlike O–O lengths is unreliable.", "The products' complex is the lowest oxidised form that was found, which may lie further steps beyond the last saddle.", "The etchant's parts start together, and the cost of bringing them together from a dilute bath is left out."], "members": [{"member": "Si–H at a corner of a ten-atom cage cut from silicon and capped with H, as on a (111) face", "ωB97M-V": 117.9, "PBE0-D3(BJ)": 100.1, "r²SCAN-D4": 66.7, "LC-ωPBE-D3(BJ)": 142.9, "ωB97M-V in C-PCM": 124.6}, {"member": "SiH–H on an edge of a ten-atom cage cut from silicon and capped with H, as on a (100) face", "ωB97M-V": 108.8, "PBE0-D3(BJ)": 91.9, "r²SCAN-D4": 60.5, "LC-ωPBE-D3(BJ)": 131.4, "ωB97M-V in C-PCM": 115.6}, {"member": "Si(OH)–H on an edge of a ten-atom cage cut from silicon and capped with H, as on a (100) face", "ωB97M-V": 82.2, "PBE0-D3(BJ)": 66.1, "r²SCAN-D4": 39.0, "LC-ωPBE-D3(BJ)": 106.0, "ωB97M-V in C-PCM": 83.1}, {"member": "Si–H on the dimer of a nine-atom cage cut from Si(100) and capped with H", "ωB97M-V": 117.3, "PBE0-D3(BJ)": 97.5, "r²SCAN-D4": 64.5, "LC-ωPBE-D3(BJ)": 141.2, "ωB97M-V in C-PCM": 122.8}], "agreement": {"margin": 4.0, "all methods": {"on_each_member's_sign": {"agree": 4, "disagree": 0}, "on_each_pair's_order": {"agree": 4, "disagree": 0, "too_close_to_tell": 2}}, "PBE0-D3(BJ) against ωB97M-V": {"on_each_member's_sign": {"agree": 4, "disagree": 0}, "on_each_pair's_order": {"agree": 5, "disagree": 0, "too_close_to_tell": 1}, "mean_difference": -17.7, "mean_absolute_difference_as_percent_of_the_mean_size": 16.6, "mean_absolute_difference_in_changes_between_members_as_percent_of_their_mean_size": 10.4}, "r²SCAN-D4 against ωB97M-V": {"on_each_member's_sign": {"agree": 4, "disagree": 0}, "on_each_pair's_order": {"agree": 4, "disagree": 0, "too_close_to_tell": 2}, "mean_difference": -48.9, "mean_absolute_difference_as_percent_of_the_mean_size": 45.9, "mean_absolute_difference_in_changes_between_members_as_percent_of_their_mean_size": 27.4}, "LC-ωPBE-D3(BJ) against ωB97M-V": {"on_each_member's_sign": {"agree": 4, "disagree": 0}, "on_each_pair's_order": {"agree": 5, "disagree": 0, "too_close_to_tell": 1}, "mean_difference": 23.8, "mean_absolute_difference_as_percent_of_the_mean_size": 22.4, "mean_absolute_difference_in_changes_between_members_as_percent_of_their_mean_size": 6.3}, "ωB97M-V in C-PCM against ωB97M-V": {"on_each_member's_sign": {"agree": 4, "disagree": 0}, "on_each_pair's_order": {"agree": 5, "disagree": 0, "too_close_to_tell": 1}, "mean_difference": 4.97, "mean_absolute_difference_as_percent_of_the_mean_size": 4.7, "mean_absolute_difference_in_changes_between_members_as_percent_of_their_mean_size": 16.3}}}]}